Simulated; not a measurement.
{"reaction": "MoO2F2 + H2O → MoO(OH)2F2", "what": "Addition in the gas: the H–OH bond of H2O adds across Mo=O, with OH going to Mo.", "about": "One reaction of two uncharged molecules in the gas. The first is a precursor for atomic layer or chemical vapour deposition, a fragment of one or the product of its earlier exchanges, and the other a co-reactant, etchant, by-product or radical that it may meet. Such reactions run where doses overlap, and are only analogues of those on a surface. The reaction was listed by rule, so the same pair may react faster in another way, and its molecules may never have been made. Each is taken as a monomer, though some, such as BH3 and many of Al's, dimerise. Formulas show which atoms are joined, and no multiple bonds.", "method": {"program": "PySCF 2.15.1, in Gaussian basis sets with density fitting. Elements beyond Kr have scalar-relativistic core potentials, and lighter ones no relativity.", "search": "The learned potential OrbMol-v2 searched each molecule's shapes, conformers and spins. It sought the path from random guesses with the bonds half made, and by drawing the free molecules together, and followed each saddle down on both sides. Isomers of one complex are taken to interconvert freely.", "structures": "The lowest few forms of each molecule and the lowest path's saddles were relaxed in ωB97X-D3(BJ), in def2-TZVP with def2-SVP on C and H. So were that path's intermediates, and the reactants' complex and the deepest one where the potential binds them by over 34 kJ/mol, in one whole spin. That functional also gave the harmonic vibrations (by finite differences), the dipoles, the Mayer bond orders and the Hirshfeld charges, whose free atoms are spherical, spin-restricted Hartree–Fock ones.", "energies": "Single points on those structures in def2-TZVPD, with no counterpoise correction. ωB97M-V is the main method, and each molecule has the spin that is lowest in it. Open shells are unrestricted, and so is a singlet saddle, pair's complex or molecule with a partly filled d shell, where ωB97X-D3(BJ) finds that lower. Those states were tested for stability only in that functional, from which the others start. The d⁰ molecules of Cr, Ru and Os were tested too, unless a doubt says otherwise, but are taken as open shells only where all four functionals prefer that by 8 kJ/mol or more, since exact exchange favours it. Other singlet molecules are restricted and untested. r²SCAN has no exact exchange, and usually puts barriers too low. Spin–orbit coupling is left out, but for the levels of free O, OH and halogen atoms, which are from separate first-order PBE0 runs in our DFT code.", "CCSD(T)": "On restricted Hartree–Fock orbitals with a frozen core, in def2-TZVPP, plus MP2's change on going to def2-QZVPP. It isn't extrapolated to a complete basis. Transition metals' outer s and p shells, and the d shells of Ga to Br and In to I, are correlated in these valence bases with no counterpoise correction, which overbinds their saddles and complexes (by up to 26 kJ/mol, or 39%, in a few tests in MP2).", "thermal_terms": "Ideal gases at 1 bar, of rigid rotors with unscaled harmonic vibrations, each in one conformer. The entropy of modes under about 100 cm⁻¹ is damped by Grimme's formula. All the methods share these terms.", "rates": "Transition-state theory from the free reactants over each saddle, with Eckart's tunnelling. That is in series with their meeting, as hard spheres 5 Å across, and with the products' parting, by detailed balance with such a meeting (or for a single product, with its falling apart at kT/h). They're forward rates, in the limit of high pressure, with any complex in a steady state. An error of 10 kJ/mol changes one eightfold at 300 °C. The shared entropies' error can be tenfold too, and isn't in the spread."}, "known_errors": ["Against measurements on small molecules, ωB97M-V missed three of our five marks. Its reaction enthalpies are off by 7 kJ/mol on average (8%) in 27 cases with no transition metal, which passed, and by 20 (24%) in 14 with one, which missed. Its 16 rates of abstraction are off threefold on average, which passed. Its 12 other rates are off twentyfold, and their changes between like cases by 106%, which missed. The worst are its only two of transition metals: Ti(NMe2)4 with NH3 is ten million times too slow, for no known reason, and Fe(CO)4 with H2, which changes spin, 20,000 times too fast. Its 20 activation energies are off by 7 kJ/mol (42%), which missed. In that order CCSD(T), which lacks that Ti case, is off by 6%, 16%, elevenfold, eightfold and 21%. Four more cases have no calculated rate. Nearly all the rates are of silanes and germanes, and none is of Mo, W, Ru, Rh or Ir, nor of an exchange between centres, a silylation, an addition to an oxo or a transfer of O.", "In 47 random cases with a rate, most of them small, a separate search from other random starts gave one over ten times higher in 1 (2%), by 300,000 times, and over ten times lower in 2.", "DFT refines only the potential's lowest saddle for a stage, unless that fails. "], "molecules": {"MoO2F2": {"spin": "singlet", "charges_e": ["Mo +1.10"], "dipole_D": 0.82, "symmetry_number": 2}, "H2O": {"spin": "singlet", "reacting_bonds": ["H–O 0.96 Å, order 1.00"], "dipole_D": 2.05, "symmetry_number": 2}, "MoO(OH)2F2": {"spin": "singlet", "reacting_bonds": ["Mo–O 1.89 Å, order 1.00", "H–O 0.97 Å, order 0.94"], "charges_e": ["Mo +1.07"], "dipole_D": 2.76, "symmetry_number": 1}}, "the_parted_bond_in_the_product": "H–O 2.82 Å, order 0.00", "reaction_enthalpy_at_298_K_kJ_mol": {"ωB97M-V": -16.5, "PW6B95-D3(BJ)": -14.7, "PBE0-D3(BJ)": -17.2, "r²SCAN-D4": -30.4, "CCSD(T)": 0.5, "range": "30.9 kJ/mol, 195% of their mean size", "signs": "too near zero to tell"}, "of_which_zero_point_kJ_mol": 7.3, "reaction_entropy_at_298_K_J_mol_K": -137.7, "ωB97M-V_reaction_free_energy_at_1_bar_kJ_mol": {"100 °C": 35.1, "200 °C": 48.8, "300 °C": 62.3, "400 °C": 75.6}, "paths": [{"whole_spin": "singlet", "tries": 192, "path": "The lowest found. A lower one may exist.", "stages": [{"saddle_between": "the reactants' complex and the product, by descents in DFT", "imaginary_mode_cm-1": "1476i", "enthalpy_over_the_free_reactants_at_298_K_kJ_mol": {"ωB97M-V": 58.0, "PW6B95-D3(BJ)": 58.9, "PBE0-D3(BJ)": 51.5, "r²SCAN-D4": 37.8, "CCSD(T)": 66.4, "range": "28.6 kJ/mol, 52% of their mean size", "signs": "agree"}, "of_which_zero_point_kJ_mol": -0.3, "entropy_at_298_K_J_mol_K": -151.1, "parting": ["H–O 1.26 Å, order 0.39"], "forming": ["Mo–O 2.09 Å, order 0.66", "H–O 1.18 Å, order 0.50"], "charge_on_the_first_reactants_atoms_e": -0.02, "structure_Å": "Mo 0.00 0.00 0.00; F -1.24 0.42 1.28; F -1.22 0.27 -1.38; O 1.08 1.24 -0.06; O 0.81 -1.37 0.79; O 0.65 -1.40 -1.41; H 0.05 -1.66 -2.12; H 0.85 -1.89 -0.27"}], "lowest_complexes_found": [{"what": "the reactants' complex", "enthalpy_over_the_free_reactants_at_298_K_kJ_mol": {"ωB97M-V": -48.1, "PW6B95-D3(BJ)": -45.2, "PBE0-D3(BJ)": -43.9, "r²SCAN-D4": -49.7, "range": "5.8 kJ/mol, 12% of their mean size", "signs": "agree"}, "entropy_at_298_K_J_mol_K": -131.7, "parting": ["H–O 0.97 Å, order 0.97"], "forming": ["Mo–O 2.42 Å, order 0.21", "H–O 3.60 Å, order 0.00"], "charge_on_the_first_reactants_atoms_e": -0.17}]}], "rates": {"°C": [100, 200, 300, 400], "log10_rate_constant_cm3_per_molecule_and_s": {"ωB97M-V": [-21.7, -20.1, -19.0, -18.2], "PW6B95-D3(BJ)": [-21.8, -20.2, -19.1, -18.2], "PBE0-D3(BJ)": [-20.8, -19.4, -18.4, -17.7], "r²SCAN-D4": [-18.9, -17.9, -17.2, -16.6], "CCSD(T)": [-22.9, -21.1, -19.8, -18.8], "range": [4.0, 3.2, 2.6, 2.2]}, "ωB97M-V_log10_chance_per_collision": [-12.4, -10.9, -9.8, -9.0], "ωB97M-V_limited_at_300_°C_by": "a saddle", "ωB97M-V_tunnelling_factor_at_the_highest_saddle": [5.3, 2.6, 1.9, 1.6]}, "doubts": ["A single product has to lose its energy in collisions, so at a reactor's low pressure the rate can be far lower, or the product may fall apart in another way."], "run_times": ["search over shapes, conformers and spins, with the learned potential OrbMol-v2, 3 runs (3 to 8 atoms): 13 to 38 s each on 4 vCPUs (AMD EPYC, Intel Xeon).", "ωB97X-D3(BJ) relaxations and vibrations, and single points in four functionals, in PySCF, 2 runs (5 to 8 atoms): 117 to 509 s each on 8 vCPUs (AMD EPYC).", "ωB97X-D3(BJ) relaxations and vibrations, and single points in four functionals, in PySCF (3 atoms): 18 s on 4 vCPUs (AMD EPYC).", "search for a reaction's path, with the learned potential OrbMol-v2, 2 runs (8 atoms): 139 to 165 s each on 16 vCPUs (AMD EPYC, Intel Xeon).", "ωB97X-D3(BJ) saddle search and vibrations, and single points in four functionals, in PySCF (8 atoms): 911 s on 8 vCPUs (AMD EPYC).", "ωB97X-D3(BJ) relaxation of a complex, its vibrations, and single points in four functionals, in PySCF (8 atoms): 338 s on 8 vCPUs (AMD EPYC).", "CCSD(T) in a triple-zeta basis, and MP2 in that and a quadruple-zeta one, in PySCF, 3 runs (5 to 8 atoms): 209 to 801 s each on 8 vCPUs (AMD EPYC, Intel Xeon).", "CCSD(T) in a triple-zeta basis, and MP2 in that and a quadruple-zeta one, in PySCF (3 atoms): 5 s on 4 vCPUs (AMD EPYC)."]}